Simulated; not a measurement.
{"property": "local vibrational modes of a defect", "host": "wurtzite ZnO", "formula": "ZnO", "defect": "Li on a site of Zn paired with an interstitial H", "symbol": "Li_Zn–H_i", "charge": "0", "space_group_of_the_host": "P6_3mc", "series": ["Local modes of an interstitial H paired with another defect, in wurtzite ZnO", "Local modes of Li_Zn–H_i in wurtzite ZnO, by charge", "Local modes of Li_Zn–H_i(0) across hosts"], "method": "Every value is calculated by DFT, and not measured, in the plane-wave PAW program VASP 6.6.1, and is in the meta-GGA r²SCAN unless it's under another method's name. The cell has 72 sites, on the lattice of r²SCAN in our DFT code, with one mean-value k-point, a cutoff of 500 eV and the PAW files H_GW, Li_sv_GW, O_GW_new and Zn_GW. Each run began with a rough one in PBEsol. The form and spin that it starts from were the lowest at this charge in HSE06, in a search of many sites, shapes and spins in our DFT code, on an earlier build, in which this charge is stable for some Fermi levels. That leaves out states whose carrier spreads into the host's bands. Such a search misses a lower form in about 4% of cases. r²SCAN relaxed that start, and moved each light atom (H#2 and Li#1) by ±0.02 Å along three axes. The other force constants began as the perfect supercell's in r²SCAN, with guessed springs for new bonds. Those that a local mode needs were then calculated, by further moves along it, until at least 95% of it lay along calculated moves. That analysis is by our own code. To compare methods, the screened hybrid HSE06 and the GGAs PBEsol and RPBE were each set to relax the defect in that cell, and to move it there along the highest of those modes, up to three (only the highest of a degenerate set), allowing for a small change in their shape. All keep that one lattice. Each method's own would change its values. A stretch's anharmonic levels solve Schrödinger's equation on r²SCAN's curve along that mode alone. That leaves out its coupling to bends, rotation and the neighbours' own motion, which matters most for H between two atoms or in a strong hydrogen bond. There is no dispersion term, spin–orbit coupling, temperature or zero-point expansion of the lattice.", "lab_check": "For modes of H, r²SCAN passed a check against 43 measured lines, mostly stretches, in Si, Ge, III–V and II–VI compounds and oxides. Taking the anharmonic fundamental where one is given, it was 3.3% off on average and 12% at worst, and its changes between defects in one host were 15% off, with the right sign in all 61 that were over 3%. Ten of those stretches have only a harmonic value, which was 5% too high on average. With the same anharmonic shifts, HSE06 was about 4% off (mostly too high), PBEsol 6% (mostly too low) and RPBE 3%. For modes of heavier atoms, r²SCAN passed a check against 45 measured lines in semiconductors, with none in an oxide. It found no mode for one. Its harmonic values of the rest were 2.0% off on average and 9% at worst, and its changes between defects in one host were 8% off, with the right sign in 269 of the 270 that were over 3%. HSE06 was about 2% off, and PBEsol and RPBE 3 to 4% too low. Over both H and heavier atoms, 45 isotope shifts were 4.6% off. Most of the measured lines were read in abstracts, reviews and tables, and no mode in a gap of the host's bands was among them.", "known_error": "In 95 defects in oxides, nitrides and other crystals with wide gaps, a cell of about twice this size changed local modes by 0.5% on average and 2.6% at most, but for one that relaxed otherwise. A 2×2×2 k-mesh changed those of about 120 defects by 0.2% on average and 3% at most. Harder PAW files at 950 eV changed 115 defects' modes by 0.5% on average and 7% at most. Moving every atom changed three defects' by at most 0.2%. A mode near a band's edge can count as local in one cell and not in another, and one can be missed if it's weakly localised, above all in a gap, or if it lies mostly on a displaced neighbour. Under 1,000 cm⁻¹ HSE06's values, which come from its forces, are now and then rough. ", "definitions": "A local mode here lies outside the perfect crystal's phonon bands (over 1% above their top, or in a gap and 2.5% clear of them), and has at least 30% of its kinetic energy on the light atoms and their neighbours. The defect's other atoms may have modes of their own, which are given apart, and only where they were calculated and lie over 2% above the bands. The point group is that of the atoms within about 3 Å of the defect, to 0.05 Å. Modes that it makes degenerate are given as one, at their mean, since the cell's shape and its k-points can split them, and can lower the point group too. Wavenumbers are harmonic unless they're called anharmonic, and are for each element's commonest isotope. Whether a mode shows in infrared absorption or Raman scattering isn't calculated. A light atom's force constants and own wavenumbers are with every other atom held, along its three principal axes, and aren't lines of a spectrum. Its quartiles are those of the wavenumbers among which its kinetic energy along that axis is shared once all atoms move. Inside the host's bands these are rough, since they rest mostly on the perfect crystal's force constants, and are no sharp lines. A small v is a vacancy.", "structure_in_r²SCAN": {"shape": "One Li lies 0.86 Å from a 4-fold site of Zn, with 4 O at 1.87 to 2.28 Å, 1 H at 2.02 Å and 3 Zn at 2.60 to 2.61 Å. One H lies between the sites, with 1 O at 0.97 Å. Those two atoms are 2.02 Å apart.", "point_group": "C3v", "atoms_Å": {"Li#1": "0.000 0.000 0.000", "H#2": "0.009 0.006 2.022", "O#3": "0.006 0.001 2.989", "O#4": "-1.609 -0.930 0.212", "O#5": "0.008 1.859 0.216", "O#6": "1.614 -0.932 0.214", "O#7": "0.002 -0.004 -2.278", "Zn#8": "0.004 1.928 -1.750", "Zn#9": "-1.674 -0.969 -1.752", "Zn#10": "1.676 -0.972 -1.750", "Zn#11": "0.006 1.967 3.529"}, "largest_force_left_eV/Å": 0.007}, "electrons_in_r²SCAN": {"net_spin_μB": 0, "least_gap_within_one_spin_at_the_k_point_eV": 2.36, "energies_of_other_net_spins_above_it_unrelaxed_eV": {"2 μB": 2.33}}, "top_of_the_host's_phonon_bands_in_r²SCAN": "584 cm⁻¹, from the force constants of a perfect cell of 140 sites. Those lack the long-range field of the longest longitudinal optical waves, which may lie higher, or in a gap. Without that field a gap among the optical bands can also close, and a mode in it then isn't listed.", "local_modes": [{"r²SCAN_wavenumber_cm⁻¹": 3738, "degeneracy": 1, "lies": "540% above the host's phonon bands", "motion": "It mainly stretches O#3–H#2.", "shares_of_its_kinetic_energy": {"H#2": 0.94, "O#3": 0.06}, "moves_for_a_longest_of_1": {"H#2": "0.00 0.00 -1.00", "O#3": "0.00 0.00 0.06"}, "changes_of_bonds_with_those_moves": {"H#2–O#3": 1.06, "Li#1–H#2": -1.0}, "direction_of_H#2's_move": "0° from the c axis", "isotopes_in_r²SCAN": [{"change": "D in place of H at H#2", "wavenumber_cm⁻¹": 2717, "shift_cm⁻¹": -1020.4, "ratio_of_H's_to_D's": 1.376}, {"change": "¹⁸O in place of ¹⁶O at O#3", "wavenumber_cm⁻¹": 3726, "shift_cm⁻¹": -11.6}], "anharmonic_in_r²SCAN": {"fundamental_cm⁻¹": 3582, "change_from_the_harmonic_%": -4.2, "first_overtone_cm⁻¹": 7008, "fundamental_with_D_cm⁻¹": 2635, "ratio_of_H's_to_D's": 1.359, "change_in_O#3–H#2_in_Å_and_energy_in_eV": ["-0.248 2.925", "-0.124 0.508", "0.000 0.000", "0.124 0.285", "0.248 0.892", "0.372 1.598"]}, "by_method_cm⁻¹": {"r²SCAN": 3738, "HSE06": 3828, "PBEsol": 3588, "RPBE": 3667}, "methods'_range_as_%_of_their_mean": 6.5}, {"r²SCAN_wavenumber_cm⁻¹": 690, "degeneracy": 2, "split_in_this_cell_into_cm⁻¹": [691, 688], "lies": "18% above the host's phonon bands", "motion": "H#2 moves across its bond to O#3: a bend, or wag.", "shares_of_its_kinetic_energy": {"H#2": 0.66, "Li#1": 0.13, "O#3": 0.1, "O#5": 0.02}, "isotopes_in_r²SCAN": [{"change": "D in place of H at H#2", "no_value": "It then mixes with other modes, or no longer counts as local."}, {"change": "⁶Li in place of ⁷Li at Li#1", "wavenumber_cm⁻¹": 699, "shift_cm⁻¹": 9.6}], "by_method_cm⁻¹": {"r²SCAN": 691, "HSE06": 717, "PBEsol": 678, "RPBE": 690}, "methods'_range_as_%_of_their_mean": 5.6}, {"r²SCAN_wavenumber_cm⁻¹": 594, "degeneracy": 2, "split_in_this_cell_into_cm⁻¹": [596, 593], "lies": "2% above the host's phonon bands, but so near them that the longest longitudinal optical waves, which the cell lacks, may reach it", "motion": "It's shared by Li#1 and H#2.", "shares_of_its_kinetic_energy": {"Li#1": 0.4, "H#2": 0.14, "O#4": 0.11, "O#6": 0.1, "O#5": 0.1, "O#3": 0.04}, "isotopes_in_r²SCAN": [{"change": "D in place of H at H#2", "no_value": "It then mixes with other modes, or no longer counts as local."}, {"change": "⁶Li in place of ⁷Li at Li#1", "wavenumber_cm⁻¹": 614, "shift_cm⁻¹": 19.6}], "by_method_cm⁻¹": {"r²SCAN": 596, "HSE06": 603, "PBEsol": 578, "RPBE": 624}, "methods'_range_as_%_of_their_mean": 7.6}, {"r²SCAN_wavenumber_cm⁻¹": 330, "degeneracy": 1, "lies": "in the gap between the host's phonon bands, from 269 to 379 cm⁻¹", "shares_of_its_kinetic_energy": {"O#3": 0.51, "Li#1": 0.13, "Zn#11": 0.07, "H#2": 0.03, "Zn#8": 0.02, "Zn#9": 0.02}, "moves_for_a_longest_of_1": {"Li#1": "0.07 -0.03 0.76", "H#2": "-0.17 0.07 0.98", "O#3": "-0.05 0.01 1.00", "O#4": "0.07 0.03 0.10", "O#5": "0.00 -0.07 0.10", "O#6": "0.04 -0.02 0.04", "Zn#8": "0.01 0.08 -0.06", "Zn#9": "-0.07 -0.04 -0.06", "Zn#10": "0.06 -0.03 -0.02", "Zn#11": "0.00 -0.14 -0.11"}, "changes_of_bonds_with_those_moves": {"Li#1–O#4": -0.1, "Li#1–O#5": -0.12, "Li#1–O#6": -0.12, "Li#1–H#2": 0.23, "Li#1–O#7": 0.77, "Li#1–Zn#8": 0.64, "Li#1–Zn#9": 0.65, "Li#1–Zn#10": 0.51}, "isotopes_in_r²SCAN": [{"change": "D in place of H at H#2", "wavenumber_cm⁻¹": 325, "shift_cm⁻¹": -5.2, "ratio_of_H's_to_D's": 1.016}, {"change": "⁶Li in place of ⁷Li at Li#1", "wavenumber_cm⁻¹": 333, "shift_cm⁻¹": 2.5}, {"change": "¹⁸O in place of ¹⁶O at O#3", "wavenumber_cm⁻¹": 319, "shift_cm⁻¹": -10.5}]}, {"r²SCAN_wavenumber_cm⁻¹": 325, "degeneracy": 2, "split_in_this_cell_into_cm⁻¹": [325, 324], "lies": "in the gap between the host's phonon bands, from 269 to 379 cm⁻¹", "shares_of_its_kinetic_energy": {"O#6": 0.14, "O#4": 0.13, "O#5": 0.12, "Li#1": 0.08, "Zn#10": 0.07, "Zn#8": 0.06, "Zn#9": 0.06, "H#2": 0.05, "O#3": 0.04}, "isotopes_in_r²SCAN": [{"change": "D in place of H at H#2", "wavenumber_cm⁻¹": 313, "shift_cm⁻¹": -11.7, "ratio_of_H's_to_D's": 1.037}, {"change": "⁶Li in place of ⁷Li at Li#1", "wavenumber_cm⁻¹": 327, "shift_cm⁻¹": 1.8}]}], "light_atoms_in_r²SCAN": [{"atom": "H#2", "neighbours_Å": {"O#3": 0.966}, "nearest_N_O_or_F_that_it_faces": "O#5, at 2.59 Å from it and 3.34 Å from O#3, with an angle of 135° at the H", "principal_axes": [{"axis": "0.00 0.00 1.00", "force_constant_eV/Å²": 48.9, "own_wavenumber_cm⁻¹": 3632, "quartiles_cm⁻¹": [3740, 3740, 3740]}, {"axis": "0.86 -0.51 0.00", "force_constant_eV/Å²": 1.46, "own_wavenumber_cm⁻¹": 627, "quartiles_cm⁻¹": [590, 690, 690]}, {"axis": "0.51 0.86 0.01", "force_constant_eV/Å²": 1.43, "own_wavenumber_cm⁻¹": 622, "quartiles_cm⁻¹": [600, 690, 690]}], "harmonic_zero_point_energy_saved_by_D_meV": 86}, {"atom": "Li#1", "neighbours_Å": {"O#4": 1.871, "O#5": 1.872, "O#6": 1.876, "H#2": 2.022, "O#7": 2.278, "Zn#8": 2.604, "Zn#9": 2.61, "Zn#10": 2.611}, "principal_axes": [{"axis": "-0.69 -0.72 0.00", "force_constant_eV/Å²": 7.48, "own_wavenumber_cm⁻¹": 538, "quartiles_cm⁻¹": [460, 600, 600]}, {"axis": "-0.72 0.69 0.00", "force_constant_eV/Å²": 7.35, "own_wavenumber_cm⁻¹": 534, "quartiles_cm⁻¹": [450, 590, 590]}, {"axis": "0.00 0.00 1.00", "force_constant_eV/Å²": 3.7, "own_wavenumber_cm⁻¹": 379, "quartiles_cm⁻¹": [330, 390, 390]}]}], "bonds_by_method_Å": {"H#2–O#3": {"r²SCAN": 0.966, "HSE06": 0.961, "PBEsol": 0.98, "RPBE": 0.971}, "H#2···O#5": {"r²SCAN": 2.588, "HSE06": 2.592, "PBEsol": 2.593, "RPBE": 2.508}, "mean from Li#1 to O#4, O#5 and O#6": {"r²SCAN": 1.873, "HSE06": 1.868, "PBEsol": 1.878, "RPBE": 1.847}}, "host_crystal": {"primitive_cell_Å": ["3.2354 0.0000 0.0000", "-1.6177 2.8020 0.0000", "0.0000 0.0000 5.2115"], "supercell_matrices": {"72 sites": [[-1, -3, -1], [1, 3, -1], [3, 0, -1]]}}, "run_times": ["r²SCAN relaxation, force constants and local modes, in VASP, in the small cell (73 atoms): 12,922 s on 16 vCPUs (AMD EPYC).", "HSE06 relaxation and displacements, in VASP, in the small cell (73 atoms): 1,733 s on 32 vCPUs (AMD EPYC).", "PBEsol relaxation and displacements, in VASP, in the small cell (73 atoms): 447 s on 16 vCPUs (Intel Xeon).", "RPBE relaxation and displacements, in VASP, in the small cell (73 atoms): 589 s on 16 vCPUs (Intel Xeon).", "r²SCAN single point at another spin, in VASP, in the small cell (73 atoms): 231 s on 16 vCPUs (Intel Xeon)."]}